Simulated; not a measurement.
{"material": "I4/mmm Nd₂O₂Te(103) on R-3m La₂GeI₂(0001)", "family": "junctions of semiconductors and insulators", "design": {"substrate": "La2GeI2", "film": "Nd2O2Te", "fit": 1}, "method": "One abrupt interface between two stoichiometric slabs in vacuum, at 0 K, with the film strained to the substrate. Indices are on the axes of each space group's standard setting. Each crystal was relaxed beforehand in r²SCAN+rVV10 in VASP. The learned potential PET-MAD ranked its faces and endings, and with D3 chose the arrangement, and but for magnetic metals and some other magnets set the film's thinning and inner displacements and each slab's far face, which DFT holds as they are. r²SCAN+rVV10 in our DFT code (PAW, 480 eV, dipole correction) relaxed up to 6 Å on each side of the interface, and the same atoms of each slab alone, for up to three pairs of endings. The values are those of the pair with the highest work of separation less the cost of its two cuts, which is the potential's less what the bare slabs gain in DFT. Band edges are those of the unstrained bulk crystals in HSE06, plus any spin–orbit shift from r²SCAN in VASP, lined up by the atoms' potentials in each slab's middle, and followed to the interface along any field there.", "check_against_measurements": {"summary": "The valence offsets were compared with published measurements on 103 pairs, whatever face was measured, and the conduction offsets on 40, many of them derived from measured gaps. They were 0.91 and 0.93 eV off (root mean square). Half of the valence offsets were within 0.38 eV, but 19 missed by over 1 eV, and the worst by 3.9 eV. Sorted afterwards, those with a face that is said to be made neutral by a partly filled plane, or with a warning of a field, did no better than predicting no change, and those with a gap of over 6 eV were about 1.2 eV off. The work and the dipole are unchecked. About a fifth of the library was added after this comparison: most of its magnets, ordered alloys and semimetals, every crystal of over 24 atoms, and those with Pr, Nd or a noble gas.", "properties": {"valence offset": {"bar": "missed, with a mean error in a change of 0.92 eV, against a bar of 0.35 and 1.76 for predicting no change", "least_change_taken_as_resolved": "0.95 eV"}, "conduction offset": {"bar": "missed, with a mean error in a change of 0.70 eV, against a bar of 0.35 and 1.42 for predicting no change", "least_change_taken_as_resolved": "0.95 eV"}}}, "known_limit": "Our DFT code often warns that a k-mesh, which is shifted off Γ, lacks the crystal's symmetry. For 107 bulk crystals with that warning, the HSE06 gaps were within 0.1 eV of VASP's. Its effect on the slabs is untested.", "warnings": ["The 4f electrons of Nd are held in the core, as for a trivalent atom, by pslibrary's PAW files with an added f projector that was set by agreement with VASP.", "In real Nd₂O₂Te, 4f levels can lie inside this gap, which may then be narrower, and neither code has them.", "Nothing tests how far the two crystals would react in time, or whether this interface could be grown. Other faces, endings or oxygen contents can give very different values."], "substrate": {"formula": "La2GeI2", "space_group": "R-3m", "lattice_lengths_A": [4.477, 4.477, 32.445], "face": "(0001)", "cells_in_the_ending": 1, "outer_planes_before_relaxing": "I, La at 2.1 Å", "on_the_relaxed_bare_face": "each element's outermost atom lies at a depth of 0.0 Å for I, 2.1 Å for La and 3.8 Å for Ge", "hse06_gap_eV": 0.64, "r2scan_rvv10_gap_without_spin_orbit_coupling_eV": 0.61, "spin_orbit_coupling_included": true, "bare_ionisation_energy_eV": 5.1, "bare_electron_affinity_eV": 4.47}, "film": {"formula": "Nd2O2Te", "space_group": "I4/mmm", "lattice_lengths_A": [4.046, 4.046, 12.863], "face": "(103)", "cells_in_the_ending": 1, "outer_planes_before_relaxing": "O, Nd₂Te at 0.7 Å, O at 1.5 Å, O at 2.9 Å", "on_the_relaxed_bare_face": "each element's outermost atom lies at a depth of 0.0 Å for O, 0.8 Å for Nd and 0.8 Å for Te", "note": "The lattice lengths are the unstrained crystal's, and the bare levels the strained film's.", "hse06_gap_eV": 2.17, "r2scan_rvv10_gap_without_spin_orbit_coupling_eV": 1.97, "spin_orbit_coupling_included": true, "bare_ionisation_energy_eV": 4.45, "bare_electron_affinity_eV": 2.27}, "fit": "3 cells of Nd₂O₂Te(103) on 6 of La₂GeI₂(0001), with [31-1] along [1-210], in 104.2 Å² and 195 atoms; the film is strained by +0.4% and −3.3% in the plane and +1.5% along its normal", "values": {"valence_offset_eV": 0.39, "conduction_offset_eV": 1.92, "work_of_separation_J_per_m2": 0.31, "shortest_distance_across_A": 3.3, "interface_dipole_eV": -0.27, "alignment": "staggered (type II), with the lower conduction edge in La₂GeI₂ and the higher valence edge in Nd₂O₂Te"}, "standard_errors": {}, "definitions": {"valence_offset_eV": "The film's valence edge less the substrate's.", "conduction_offset_eV": "The film's conduction edge less the substrate's.", "work_of_separation_J_per_m2": "The energy to part the interface into two relaxed slabs, with the film still strained.", "shortest_distance_across_A": "The shortest distance between an atom of the substrate and one of the film.", "interface_dipole_eV": "How far joining raises the film's levels against the substrate's, from where a common vacuum level puts them."}, "search": ["the learned potential PET-MAD, with D3's dispersion, relaxed 32 placings, and has a work of separation of 0.42 J/m² for this one", "La₂GeI₂ ends, before relaxing and in one cell of its face, in I, La at 2.1 Å", "Nd₂O₂Te ends, before relaxing and in one cell of its face, in O, Nd₂Te at 0.7 Å, O at 1.5 Å, O at 2.9 Å", "the potential has no spin, and was given La in place of Nd"], "other_endings": [], "bonding": "shortest distance across 3.30 Å (O–I, the film's atom first); contacts within 1.17 times their covalent radii and 0.7 Å of both atoms' shortest: Nd–I 3.8 per nm² at 3.52–3.72 Å", "structure": {"cell_A": [[-8.954, 0.0, 0.0], [2.239, -11.632, 0.0], [0.0, 0.0, 64.8]], "symbols": "I La Ge La I I La Ge La I I La Ge La I I La Ge La I I La Ge La I I La Ge La I I La Ge La I I La Ge La I I La Ge La I I La Ge La I I La Ge La I I La Ge La I I La Ge La I I La Ge La I I La Ge La I I La Ge La I I La Ge La I I La Ge La I O Nd Te Nd O O Nd Te Nd O O Nd Te Nd O O Nd Te Nd O O Nd Te Nd O O Nd Te Nd O O Nd Te Nd O O Nd Te Nd O O Nd Te Nd O O Nd Te Nd O O Nd Te Nd O O Nd Te Nd O O Nd Te Nd O O Nd Te Nd O O Nd Te Nd O O Nd Te Nd O O Nd Te Nd O O Nd Te Nd O O Nd Te Nd O O Nd Te Nd O O Nd Te Nd O", "substrate_atoms": 90, "positions_from_the_learned_potential_A": [[-2.24, -3.87, 6.67], [-2.24, -6.46, 8.74], [-4.48, -5.17, 10.41], [-2.24, -3.88, 12.1], [-2.24, -6.46, 14.16], [-4.48, -5.17, 17.5], [-4.48, -7.75, 19.57], [-2.24, -6.46, 21.24], [-4.48, -5.17, 22.92], [-4.48, -7.75, 24.98], [-2.24, -6.46, 28.32], [-4.48, -5.17, 30.38], [-4.47, -7.74, 32.08], [-2.22, -6.45, 33.71], [-4.41, -5.09, 35.86], [-2.24, -11.63, 6.67], [-4.48, -2.58, 8.74], [-6.72, -1.29, 10.41], [-4.48, -0.0, 12.1], [-4.48, -2.58, 14.16], [-6.72, -1.29, 17.5], [-6.72, -3.88, 19.57], [-4.48, -2.58, 21.24], [-6.72, -1.29, 22.92], [-6.72, -3.88, 24.98], [-4.48, -2.58, 28.32], [-6.72, -1.29, 30.38], [-6.71, -3.88, 32.06], [-4.46, -2.57, 33.67], [-6.68, -1.26, 35.76], [-6.72, -3.87, 6.67], [-6.72, -6.46, 8.74], [-0.0, -5.17, 10.41], [-6.72, -3.88, 12.1], [-6.72, -6.46, 14.16], [-0.0, -5.17, 17.5], [0.0, -7.75, 19.57], [-6.72, -6.46, 21.24], [-0.0, -5.17, 22.92], [0.0, -7.75, 24.98], [-6.72, -6.46, 28.32], [0.0, -5.17, 30.38], [0.0, -7.76, 32.08], [-6.71, -6.46, 33.72], [0.06, -5.2, 35.83], [-6.72, -11.63, 6.67], [-0.0, -2.58, 8.74], [-2.24, -1.29, 10.41], [-0.0, -0.0, 12.1], [0.0, -2.58, 14.16], [-2.24, -1.29, 17.5], [-2.24, -3.88, 19.57], [0.0, -2.58, 21.24], [-2.24, -1.29, 22.92], [-2.24, -3.88, 24.98], [-0.0, -2.58, 28.32], [-2.24, -1.29, 30.38], [-2.23, -3.89, 32.06], [0.0, -2.6, 33.71], [-2.26, -1.35, 35.78], [-0.0, -7.75, 6.67], [-0.0, -10.34, 8.74], [-2.24, -9.04, 10.41], [-0.0, -7.75, 12.1], [0.0, -10.34, 14.16], [-2.24, -9.05, 17.5], [-2.24, -11.63, 19.57], [-0.0, -10.34, 21.24], [-2.24, -9.05, 22.92], [-2.24, -11.63, 24.98], [-0.0, -10.34, 28.32], [-2.24, -9.05, 30.38], [-2.25, -11.63, 32.06], [-0.02, -10.36, 33.71], [-2.32, -9.03, 35.86], [-4.48, -7.75, 6.67], [-4.48, -10.34, 8.74], [-6.72, -9.04, 10.41], [-4.48, -7.75, 12.1], [-4.48, -10.34, 14.16], [-6.72, -9.05, 17.5], [-6.72, -11.63, 19.57], [-4.48, -10.34, 21.24], [-6.72, -9.05, 22.92], [-6.72, -11.63, 24.98], [-4.48, -10.34, 28.32], [-6.72, -9.05, 30.38], [-0.02, -0.0, 32.07], [-4.5, -10.33, 33.69], [-6.79, -9.07, 35.79], [-6.72, -1.14, 58.13], [0.02, -1.6, 57.38], [-3.04, -0.26, 57.38], [-5.46, -2.9, 57.37], [-7.63, -3.35, 56.6], [-0.38, -1.69, 55.1], [-2.62, -2.16, 54.43], [-5.72, -0.87, 54.37], [-8.07, -3.45, 54.23], [-2.07, -0.03, 53.57], [-3.06, -2.27, 52.05], [-5.28, -2.83, 51.33], [-8.38, -1.47, 51.29], [-2.52, -0.1, 51.25], [-4.73, -0.66, 50.54], [-5.76, -2.88, 49.06], [-7.97, -3.44, 48.35], [-2.12, -2.08, 48.3], [-5.22, -0.71, 48.27], [-7.43, -1.27, 47.55], [0.5, -3.49, 46.08], [-2.46, -0.17, 45.36], [-4.81, -2.68, 45.31], [-7.91, -1.32, 45.28], [-1.17, -1.87, 44.56], [-2.92, -0.24, 43.06], [-5.11, -0.71, 42.32], [-7.47, -3.28, 42.26], [-1.62, -1.99, 42.18], [-3.85, -2.46, 41.46], [-5.54, -0.81, 39.96], [-7.73, -1.24, 39.19], [-1.2, -3.86, 39.33], [-4.27, -2.57, 39.14], [-6.49, -3.04, 38.54], [-5.22, -8.9, 58.13], [1.51, -9.35, 57.38], [-1.55, -8.02, 57.38], [-3.96, -10.66, 57.37], [-6.14, -11.11, 56.6], [1.12, -9.44, 55.1], [-1.13, -9.91, 54.43], [-4.23, -8.63, 54.37], [-6.58, -11.2, 54.23], [-0.58, -7.79, 53.57], [-1.57, -10.03, 52.05], [-3.79, -10.59, 51.33], [-6.88, -9.22, 51.29], [-1.03, -7.86, 51.25], [-3.24, -8.41, 50.54], [-4.26, -10.63, 49.06], [-6.48, -11.2, 48.35], [-0.62, -9.83, 48.3], [-3.73, -8.46, 48.27], [-5.94, -9.02, 47.55], [1.99, -11.24, 46.08], [-0.97, -7.93, 45.36], [-3.32, -10.44, 45.31], [-6.42, -9.07, 45.28], [0.32, -9.63, 44.56], [-1.43, -7.99, 43.06], [-3.61, -8.45, 42.33], [-5.97, -11.03, 42.27], [-0.12, -9.74, 42.19], [-2.36, -10.22, 41.49], [-4.03, -8.55, 39.98], [-6.24, -9.0, 39.22], [0.32, -11.6, 39.36], [-2.76, -10.31, 39.16], [-4.98, -10.75, 38.52], [-5.97, -5.02, 58.13], [0.77, -5.47, 57.38], [-2.3, -4.14, 57.38], [-4.71, -6.78, 57.37], [-6.89, -7.23, 56.6], [0.37, -5.56, 55.1], [-1.88, -6.04, 54.43], [-4.97, -4.75, 54.37], [-7.33, -7.32, 54.23], [-1.32, -3.91, 53.57], [-2.32, -6.15, 52.05], [-4.53, -6.71, 51.33], [-7.63, -5.34, 51.29], [-1.78, -3.98, 51.25], [-3.99, -4.53, 50.54], [-5.01, -6.76, 49.06], [-7.23, -7.32, 48.35], [-1.37, -5.95, 48.3], [-4.47, -4.59, 48.27], [-6.68, -5.14, 47.55], [1.25, -7.37, 46.08], [-1.71, -4.05, 45.36], [-4.06, -6.56, 45.31], [-7.17, -5.2, 45.28], [-0.42, -5.75, 44.56], [-2.18, -4.11, 43.05], [-4.36, -4.58, 42.31], [-6.72, -7.15, 42.28], [-0.87, -5.86, 42.18], [-3.1, -6.34, 41.48], [-4.79, -4.68, 39.97], [-7.0, -5.14, 39.19], [-0.42, -7.75, 39.33], [-3.51, -6.44, 39.15], [-5.74, -6.9, 38.52]], "relaxed_positions_A": [[-2.24, -3.87, 6.67], [-2.24, -6.46, 8.74], [-4.48, -5.17, 10.41], [-2.24, -3.88, 12.1], [-2.24, -6.46, 14.16], [-4.48, -5.17, 17.5], [-4.48, -7.75, 19.57], [-2.24, -6.46, 21.24], [-4.48, -5.17, 22.92], [-4.48, -7.75, 24.98], [-2.24, -6.46, 28.32], [-4.48, -5.17, 30.38], [-4.46, -7.75, 32.08], [-2.21, -6.45, 33.74], [-4.4, -5.12, 35.87], [-2.24, -11.63, 6.67], [-4.48, -2.58, 8.74], [-6.72, -1.29, 10.41], [-4.48, 0.0, 12.1], [-4.48, -2.58, 14.16], [-6.72, -1.29, 17.5], [-6.72, -3.88, 19.57], [-4.48, -2.58, 21.24], [-6.72, -1.29, 22.92], [-6.72, -3.88, 24.98], [-4.48, -2.58, 28.32], [-6.72, -1.29, 30.38], [-6.71, -3.89, 32.06], [-4.48, -2.58, 33.7], [-6.71, -1.27, 35.75], [-6.72, -3.87, 6.67], [-6.72, -6.46, 8.74], [-0.0, -5.17, 10.41], [-6.72, -3.88, 12.1], [-6.72, -6.46, 14.16], [0.0, -5.17, 17.5], [0.0, -7.75, 19.57], [-6.72, -6.46, 21.24], [0.0, -5.17, 22.92], [0.0, -7.75, 24.98], [-6.72, -6.46, 28.32], [0.0, -5.17, 30.38], [0.01, -7.76, 32.08], [-6.7, -6.46, 33.74], [0.07, -5.19, 35.8], [-6.72, -11.63, 6.67], [-0.0, -2.58, 8.74], [-2.24, -1.29, 10.41], [0.0, 0.0, 12.1], [0.0, -2.58, 14.16], [-2.24, -1.29, 17.5], [-2.24, -3.88, 19.57], [0.0, -2.58, 21.24], [-2.24, -1.29, 22.92], [-2.24, -3.88, 24.98], [0.0, -2.58, 28.32], [-2.24, -1.29, 30.38], [-2.24, -3.89, 32.06], [-0.0, -2.6, 33.72], [-2.26, -1.35, 35.75], [-0.0, -7.75, 6.67], [-0.0, -10.34, 8.74], [-2.24, -9.04, 10.41], [0.0, -7.75, 12.1], [0.0, -10.34, 14.16], [-2.24, -9.05, 17.5], [-2.24, -11.63, 19.57], [0.0, -10.34, 21.24], [-2.24, -9.05, 22.92], [-2.24, -11.63, 24.98], [0.0, -10.34, 28.32], [-2.24, -9.05, 30.38], [-2.25, -11.63, 32.06], [-0.02, -10.35, 33.73], [-2.3, -9.07, 35.87], [-4.48, -7.75, 6.67], [-4.48, -10.34, 8.74], [-6.72, -9.04, 10.41], [-4.48, -7.75, 12.1], [-4.48, -10.34, 14.16], [-6.72, -9.05, 17.5], [-6.72, -11.63, 19.57], [-4.48, -10.34, 21.24], [-6.72, -9.05, 22.92], [-6.72, -11.63, 24.98], [-4.48, -10.34, 28.32], [-6.72, -9.05, 30.38], [-0.01, -0.0, 32.06], [-4.5, -10.33, 33.71], [-6.76, -9.06, 35.8], [-6.68, -1.13, 58.05], [0.06, -1.58, 57.3], [-3.01, -0.25, 57.3], [-5.42, -2.89, 57.29], [-7.6, -3.34, 56.52], [-0.34, -1.67, 55.02], [-2.59, -2.14, 54.35], [-5.68, -0.86, 54.28], [-8.04, -3.43, 54.15], [-2.03, -0.02, 53.49], [-3.03, -2.26, 51.97], [-5.24, -2.82, 51.25], [-8.34, -1.45, 51.21], [-2.49, -0.09, 51.17], [-4.7, -0.64, 50.46], [-5.72, -2.86, 48.98], [-7.94, -3.43, 48.26], [-2.08, -2.06, 48.22], [-5.18, -0.69, 48.19], [-7.39, -1.25, 47.47], [0.54, -3.47, 46.0], [-2.42, -0.16, 45.28], [-4.77, -2.67, 45.23], [-7.88, -1.3, 45.2], [-1.13, -1.86, 44.48], [-2.91, -0.22, 43.02], [-5.08, -0.67, 42.31], [-7.45, -3.25, 42.22], [-1.64, -1.99, 42.18], [-3.86, -2.45, 41.5], [-5.54, -0.78, 40.0], [-7.7, -1.2, 39.28], [-1.22, -3.86, 39.31], [-4.31, -2.56, 39.25], [-6.49, -3.01, 38.55], [-5.19, -8.88, 58.05], [1.55, -9.33, 57.3], [-1.51, -8.0, 57.3], [-3.93, -10.64, 57.29], [-6.1, -11.09, 56.52], [1.15, -9.42, 55.02], [-1.09, -9.9, 54.35], [-4.19, -8.61, 54.28], [-6.54, -11.19, 54.15], [-0.54, -7.77, 53.49], [-1.53, -10.01, 51.97], [-3.75, -10.57, 51.25], [-6.85, -9.21, 51.21], [-1.0, -7.84, 51.17], [-3.2, -8.4, 50.46], [-4.23, -10.62, 48.98], [-6.44, -11.18, 48.26], [-0.59, -9.81, 48.22], [-3.69, -8.45, 48.19], [-5.9, -9.0, 47.47], [2.03, -11.23, 46.0], [-0.93, -7.91, 45.28], [-3.28, -10.42, 45.23], [-6.38, -9.06, 45.2], [0.36, -9.61, 44.48], [-1.42, -7.98, 43.02], [-3.59, -8.43, 42.32], [-5.95, -11.01, 42.23], [-0.15, -9.74, 42.19], [-2.36, -10.2, 41.5], [-4.06, -8.53, 40.01], [-6.22, -8.97, 39.28], [0.3, -11.6, 39.35], [-2.81, -10.29, 39.25], [-4.98, -10.73, 38.53], [-5.93, -5.01, 58.05], [0.8, -5.46, 57.3], [-2.26, -4.12, 57.3], [-4.67, -6.76, 57.29], [-6.85, -7.21, 56.52], [0.41, -5.55, 55.02], [-1.84, -6.02, 54.35], [-4.94, -4.73, 54.28], [-7.29, -7.31, 54.15], [-1.29, -3.9, 53.49], [-2.28, -6.13, 51.97], [-4.49, -6.69, 51.25], [-7.59, -5.33, 51.21], [-1.74, -3.96, 51.17], [-3.95, -4.52, 50.46], [-4.97, -6.74, 48.98], [-7.19, -7.3, 48.26], [-1.33, -5.94, 48.22], [-4.44, -4.57, 48.19], [-6.65, -5.13, 47.47], [1.29, -7.35, 46.0], [-1.68, -4.03, 45.28], [-4.03, -6.55, 45.23], [-7.13, -5.18, 45.2], [-0.39, -5.74, 44.48], [-2.16, -4.1, 43.02], [-4.33, -4.55, 42.33], [-6.7, -7.13, 42.24], [-0.89, -5.86, 42.18], [-3.11, -6.32, 41.5], [-4.81, -4.66, 40.03], [-6.98, -5.1, 39.29], [-0.45, -7.73, 39.32], [-3.57, -6.42, 39.25], [-5.75, -6.87, 38.54]], "largest_force_eV_per_A": 0.027}, "run_times": ["structure search with the learned potential PET-MAD and D3 (195 atoms): 213 s on 16 vCPUs (AMD EPYC).", "r²SCAN+rVV10 potentials and edges of a bulk crystal in our DFT code, 2 runs (5 atoms): 5 to 9 s each on 16 vCPUs (AMD EPYC, Intel Xeon).", "HSE06 band edges of a bulk crystal in our DFT code (5 atoms): 9 s on 16 vCPUs (AMD EPYC).", "HSE06 band edges of a bulk crystal in our DFT code (5 atoms): 28 s on 16 vCPUs (AMD EPYC).", "r²SCAN+rVV10 relaxation of a slab in our DFT code, 3 runs (90 to 195 atoms): 114 to 1,997 s each on 16 vCPUs (AMD EPYC, Intel Xeon).", "r²SCAN+rVV10 single point of a slab in our DFT code (195 atoms): 557 s on 60 vCPUs (AMD EPYC).", "r²SCAN+rVV10 single point of a slab in our DFT code, 2 runs (90 to 105 atoms): 77 to 141 s each on 16 vCPUs (AMD EPYC, Intel Xeon)."]}